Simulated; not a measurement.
{"formula": "PbTiV2O8", "space_group": "Cc", "property": "orbital make-up of the electronic states", "method": {"name": "r²SCAN, with Löwdin's projections of the states", "program": "our DFT code", "known_error": "In our tests on 61 crystals, our DFT code and VASP agreed within 0.05 eV on a centre and 1 point on a share nine times in ten, but another choice of orbitals often changes a share by 10 to 60% of itself, and typically moves a centre by 0.1 eV, or by 0.3 for an early metal's d and 0.7 for a metal's p."}, "notes": ["Our DFT code projects the states on free atoms' orbitals, made orthogonal by Löwdin's method, and our own script averages over energy, so counts and shares are approximate.", "A shell's centre is the mean energy of the middle 80% of its filled states, over all its element's atoms, and its marks are the means around their 10% and 90% points. Its count includes its share of the bonds, so a formally empty shell has one too.", "What a shell has below the lowest energy that is counted, as in the 2s bands of N, O and F, is left out, so its count can be short.", "Energies are from the valence-band top, and states are counted down to −12 eV, or −17 for Pb 6s. A shell may have gaps between its marks, so its centre is a mean and needn't be a level. Weight in a distant band can pull a mark far out, and the centre too.", "The shares of the highest filled and the lowest empty state are means over any states that are degenerate with them. Those within 0.3 eV can differ, since a flatter band nearby can outweigh that state.", "The rest of the states lies in shells that aren't named, such as most elements' outer s, or in no orbital, as between the atoms. Most metals' empty p shells aren't projected on, so their neighbours' counts and shares take in part of that weight.", "These states are calculated without spin–orbit coupling, which would split Pb 6p.", "The remaining notes are on the crystal's structure and ground state.", "In our tests on thirteen oxides of pentavalent V, the gap in r²SCAN was from 13% narrower than the measured one to 30% wider, and more often wider."], "values": {"filled_shells": {"Pb 6s": {"electrons_per_atom": 1.9, "centre_eV": -5.01, "lower_mark_eV": -6.6, "upper_mark_eV": -0.5}, "Pb 6p": {"electrons_per_atom": 0.7, "centre_eV": -3.04, "lower_mark_eV": -4.1, "upper_mark_eV": -1.1}, "Ti 3d": {"electrons_per_atom": 1.9, "centre_eV": -3.46, "lower_mark_eV": -4.4, "upper_mark_eV": -1.5}, "V 3d": {"electrons_per_atom": 2.9, "centre_eV": -3.22, "lower_mark_eV": -4.3, "upper_mark_eV": -1.7}, "O 2p": {"electrons_per_atom": 4.8, "centre_eV": -2.3, "lower_mark_eV": -4.2, "upper_mark_eV": -0.7}}, "shares_within_0.3_eV_of_the_valence_band_top_percent": {"O 2p": 77, "Pb 6s": 15, "V 3d": 4, "Pb 6p": 1, "Ti 3d": 1, "the rest": 2}, "shares_within_0.3_eV_of_the_conduction_band_bottom_percent": {"Ti 3d": 48, "V 3d": 42, "O 2p": 8, "Pb 6p": 1, "the rest": 1}, "shares_of_the_highest_filled_state_percent": {"O 2p": 75, "Pb 6s": 19, "V 3d": 3, "the rest": 2}, "shares_of_the_lowest_empty_state_percent": {"Ti 3d": 49, "V 3d": 44, "O 2p": 5, "Pb 6p": 1, "the rest": 1}}, "structure": {"cell": {"a": 16.541, "b": 5.582, "c": 8.684, "beta": 119.44}, "sites": [["Pb", "4a", 0, 0.1725, 0], ["Ti", "4a", 0.247, 0.2508, 0.2207], ["V", "4a", 0.1392, 0.2701, 0.4823], ["V", "4a", 0.3542, 0.2319, 0.9609], ["O", "4a", 0.0345, 0.2275, 0.3094], ["O", "4a", 0.1384, 0.4546, 0.079], ["O", "4a", 0.1613, 0.0272, 0.6266], ["O", "4a", 0.2177, 0.2733, 0.4123], ["O", "4a", 0.2775, 0.227, 0.0387], ["O", "4a", 0.327, 0.4676, 0.8123], ["O", "4a", 0.3538, 0.048, 0.3704], ["O", "4a", 0.4606, 0.2877, 0.1206]], "relaxed_in": "r²SCAN", "starting_structure": "a guess, made by putting other elements into another crystal's structure, and relaxing or resizing it with learned potentials"}, "ground_state": {"method": "r²SCAN", "program": "our DFT code", "energy_above_hull_meV_per_atom": 0, "magnetic_order": "none"}, "run_times": {"this_property": ["Our DFT code, r²SCAN single point with density of states (24 atoms, 100 k-points, 968-point k-mesh for the density of states): 3.6 min on 16 vCPUs (Intel Xeon)."]}}